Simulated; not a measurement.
{"formula": "Nb2O3", "space_group": "R-3", "property": "elastic stiffness", "method": {"name": "r²SCAN, from the stresses under strains of about 1% with the atoms relaxed, at 0 K", "program": "dft", "known_error": "In our tests of r²SCAN on semiconductors and insulators without moments, the bulk modulus was typically 6% from the measured one (167 crystals), and the shear modulus 4%, mostly too high (57)."}, "notes": ["The constants are the independent ones, in Voigt's notation, with x along a and y in the plane of a and b.", "The first three moduli are a polycrystal's, as Hill's means of Reuss's and Voigt's bounds, and they give the sound speeds and the Debye temperature. The hydrostatic bulk modulus is a single crystal's, in the limit of zero pressure. The minimum conductivity is Cahill's estimate of what vibrations alone would carry in the same solid fully disordered, at high temperature, and isn't the crystal's.", "An elastically stable crystal can still have unstable vibrations."], "caution": "The crystal's structure or ground state is in some doubt; see the notes after the results.", "values": {"bulk_modulus_GPa": 155, "shear_modulus_GPa": 70.6, "young_modulus_GPa": 184, "poisson_ratio": 0.3, "elastically_stable": true, "elastic_constants_GPa": {"C11": 250, "C12": 118, "C13": 103, "C33": 244, "C44": 86.6, "C14": 23.6, "C15": -17.8}, "density_g_per_cm3": 5.69, "hydrostatic_bulk_modulus_GPa": 155, "bulk_modulus_bounds_GPa": [155, 155], "shear_modulus_bounds_GPa": [65.3, 75.9], "universal_anisotropy_index": 0.81, "bulk_over_shear_modulus": 2.19, "young_moduli_along_x_y_z_GPa": [160, 160, 187], "linear_compressibilities_along_x_y_z_per_TPa": [2.05, 2.05, 2.36], "longitudinal_sound_speed_km_per_s": 6.62, "transverse_sound_speed_km_per_s": 3.52, "mean_sound_speed_km_per_s": 3.94, "debye_temperature_K": 490, "minimum_lattice_thermal_conductivity_W_per_m_K": 1.3}, "structure": {"cell": {"a": 8.071, "c": 14.522}, "sites": [["Nb", "6c", 0, 0, 0.2218], ["Nb", "18f", 0.0204, 0.2087, 0.4226], ["O", "18f", 0.0228, 0.202, 0.6757], ["O", "18f", 0.0813, 0.2402, 0.1636]], "relaxed_in": "r²SCAN", "starting_structure": "a guess, made by putting other elements into another crystal's structure, and relaxing or resizing it with learned potentials"}, "ground_state": {"method": "r²SCAN", "program": "dft", "energy_above_hull_meV_per_atom": 0, "magnetic_order": "none"}, "notes_on_the_results": {"notes": ["The remaining notes are on the crystal's structure and ground state.", "In r²SCAN, a gap as narrow as this crystal's is often half the real one, or less."]}, "run_times": {"this_property": ["r²SCAN relaxation in a fixed cell for the elastic constants, 5 runs (20 atoms, 9×9×9 k-mesh): from 37 s (3 steps) to 7.7 min (7 steps) on 16 vCPUs, summing to 25 min.", "r²SCAN single point for the elastic constants (20 atoms, 9×9×9 k-mesh): 17 s on 16 vCPUs (AMD EPYC).", "Together these used 6.7 vCPU-hours."]}}